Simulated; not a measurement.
{"formula": "SrPt8P2", "space_group": "C2/m", "property": "Bader charges", "method": {"name": "r²SCAN, with Bader's analysis of the density", "program": "our DFT code", "known_error": "In our tests on over 100 crystals, our DFT code's and VASP's mean charges of an element differed by 0.01 e in the median, and by about 0.3 e at most, in perchlorates, where our DFT code's match a calculation with all the electrons."}, "notes": ["Sites are numbered by element in the order of the structure's list, and are given only where an element's atoms differ by 0.05 e or more.", "A Bader charge is not an oxidation state: in a salt it's usually smaller, and in an alloy it also counts how the atoms share the space.", "Our own script averages the atoms' charges, and gives any maximum of the density on a bond between two like atoms of a non-metal or metalloid to those atoms.", "Electrons between the atoms, as in an electride, count as an atom's unless the density has a maximum there.", "The values leave out spin–orbit coupling."], "values": {"mean_charges_e": {"Sr": 1.44, "Pt": -0.27, "P": 0.35}, "charges_of_unlike_sites_e": {"Pt1": -0.25, "Pt2": -0.32, "Pt3": -0.27, "Pt4": -0.23}, "mean_basin_volumes_Å3": {"Sr": 15.8, "Pt": 17.7, "P": 11.7}}, "structure": {"cell": {"a": 11.962, "b": 4.071, "c": 9.328, "beta": 127.29}, "sites": [["Sr", "2a", 0, 0, 0], ["Pt", "4i", 0.0279, 0, 0.3735], ["Pt", "4i", 0.2636, 0, 0.9098], ["Pt", "4i", 0.3226, 0, 0.6526], ["Pt", "4i", 0.3332, 0, 0.3478], ["P", "4i", 0.44, 0, 0.2091]], "relaxed_in": "r²SCAN", "starting_structure": "a guess, made by putting other elements into another crystal's structure, and relaxing or resizing it with learned potentials"}, "ground_state": {"method": "r²SCAN", "program": "our DFT code", "energy_above_hull_meV_per_atom": 0, "magnetic_order": "none"}, "run_times": {"this_property": ["Our DFT code, r²SCAN single point with Bader charges (11 atoms, 525 k-points): 16 s on 16 vCPUs (AMD EPYC)."]}}